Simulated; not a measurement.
{"formula": "AgAu2F12", "space_group": "P-1", "property": "Bader charges", "method": {"name": "r²SCAN+rVV10, with Bader's analysis of the density", "program": "our DFT code", "known_error": "In our tests on over 100 crystals, our DFT code's and VASP's mean charges of an element differed by 0.01 e in the median, and by about 0.3 e at most, in perchlorates, where our DFT code's match a calculation with all the electrons."}, "notes": ["Sites are numbered by element in the order of the structure's list, and are given only where an element's atoms differ by 0.05 e or more.", "A Bader charge is not an oxidation state: in a salt it's usually smaller, and in an alloy it also counts how the atoms share the space.", "Our own script averages the atoms' charges, and gives any maximum of the density on a bond between two like atoms of a non-metal or metalloid to those atoms.", "The values leave out spin–orbit coupling.", "The remaining notes are on the crystal's structure and ground state.", "Without a U, the gap in r²SCAN+rVV10 of a compound with moments on an open d shell can be several times too narrow.", "r²SCAN+rVV10 can choose the wrong magnetic order, or give one to a crystal that really has none."], "caution": "The crystal's structure or ground state is in some doubt; see the notes after the results.", "structure": {"cell": {"a": 5.028, "b": 5.385, "c": 8.363, "alpha": 75.94, "beta": 90.12, "gamma": 68.28}, "sites": [["Ag", "1a", 0, 0, 0], ["Au", "2i", 0.2489, 0.5201, 0.742], ["F", "2i", 0.1484, 0.2532, 0.2817], ["F", "2i", 0.1872, 0.2826, 0.6279], ["F", "2i", 0.2078, 0.2806, 0.9515], ["F", "2i", 0.2981, 0.7523, 0.5477], ["F", "2i", 0.317, 0.755, 0.8698], ["F", "2i", 0.3465, 0.7084, 0.2247]], "relaxed_in": "r²SCAN+rVV10", "starting_structure": "a guess, made by putting other elements into another crystal's structure, and relaxing or resizing it with learned potentials"}, "values": {"mean_charges_e": {"Ag": 1.37, "Au": 2.2, "F": -0.48}, "charges_of_unlike_sites_e": {"F1": -0.46, "F2": -0.43, "F3": -0.53, "F4": -0.4, "F5": -0.52, "F6": -0.53}, "mean_basin_volumes_Å3": {"Ag": 14.5, "Au": 11.3, "F": 13.8}}, "ground_state": {"method": "r²SCAN+rVV10", "program": "our DFT code", "energy_above_hull_meV_per_atom": 0, "magnetic_order": "antiferromagnetic", "kind_of_order_is_decided_in_this_method": false}, "notes_on_the_results": {"notes": ["The remaining notes are on the crystal's structure and ground state.", "The magnetic order is undecided, since the lowest states are too close to rank with confidence.", "The gap depends on the order: in r²SCAN+rVV10 and on the same k-points, another state, with a net moment of 1.0 μB per formula unit, has a gap that is 0.06 eV narrower."]}, "run_times": {"this_property": ["Our DFT code, r²SCAN+rVV10 single point with Bader charges (30 atoms, 112 k-points, spin-polarised): 1.9 min on 16 vCPUs (AMD EPYC)."]}}